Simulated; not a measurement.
{"step": "Ni(CH2CHCH2)(Cp)* → Ni(Cp)* + CH2CHCH2*", "abbreviations": {"Cp": "cyclopentadienyl, C5H5"}, "face": "δ-Ni₂Si(100)", "method": "r²SCAN+rVV10 single points in two plane-wave PAW programs, our DFT code and VASP 6.6.1 (at 600 eV, mostly on its GW or hard potentials, with real-space projectors and from a rough start in RPBE), on a saddle and the minima on its two sides, as rev-vdW-DF2 made them from a learned potential's path. They share the slab of 72 atoms, the k-mesh and the smearing. Both values are without spin, so that they can be compared. rev-vdW-DF2 found no moment at the saddle, though r²SCAN may have a lower, magnetic state. The minima needn't be the lowest states of the reactants and products, and a star marks what is adsorbed. This tests the programs, and says nothing of the functional's own error.", "bonded": {"before": "Ni to 3 Ni and 2 Si; C to 2 Ni; C to 1 Ni (×5)", "top": "Ni to 3 Ni and 2 Si; C to 2 Ni; C to 1 Ni (×5)", "after": "Ni to 3 Ni and 2 Si; C to 1 Ni (×7)"}, "top_above_the_minimum_before_it_eV": {"our DFT code": 0.217, "VASP": 0.215, "difference": "0.002 eV, 0.9% of their mean size"}, "top_above_the_minimum_after_it_eV": {"our DFT code": 0.541, "VASP": 0.538, "difference": "0.003 eV, 0.6% of their mean size"}, "run_times": ["r²SCAN+rVV10 single point on a slab in our DFT code, with a search for lower electronic states, 3 runs (91 atoms): 145 to 191 s each on 16 vCPUs (AMD EPYC, Intel Xeon)."]}